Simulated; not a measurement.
{"formula": "La(NO3)3", "space_group": "P2_1/c", "property": "effective masses", "method": {"name": "r²SCAN+rVV10 without spin–orbit coupling or phonons, as the bare bands' conductivity masses, averaged over each edge's carriers at 300 K", "program": "The DFT code and BoltzTraP2 26.3.1"}, "notes": ["The layers lie in the bc plane.", "A carrier's mass is the harmonic mean over directions.", "The distance to the next band is the least at one k-point, among the states within 0.1 eV of the edge.", "A density-of-states mass gives the effective density of states at 300 K, and can lie under the conductivity mass where a band isn't parabolic.", "Values are capped at 50 mₑ. A heavier mass is only rough, and the interpolation's noise can make it far too light.", "Coordinates of k are in the reciprocal axes of the conventional cell.", "The remaining notes are on the crystal's structure and ground state.", "The gap in r²SCAN+rVV10 is typically 20 to 30% too narrow, by our tests."], "caution": "Some of these results are doubtful; see the notes after them.", "values": {"electron_mass_mₑ": 4.5, "electron_masses_by_direction_mₑ": {"at 2° from c": 3.6, "along b": 4.0, "at 2° from the normal to the bc plane": 7.2}, "electron_mass_within_layers_mₑ": 3.8, "electron_density_of_states_mass_mₑ": 3.6, "effective_density_of_conduction_states_at_300_K_per_cm3": 1.7e+20, "conduction_bottom_at": "Γ", "distance_to_the_next_conduction_band_eV": 0.03, "hole_mass_mₑ": 14, "hole_masses_by_direction_mₑ": {"along b": 7.3, "along [101]": 19, "at 6° from [10−1]": "over 50"}, "hole_mass_within_layers_mₑ": 12, "hole_density_of_states_mass_mₑ": 12, "effective_density_of_valence_states_at_300_K_per_cm3": 1.1e+21, "valence_top_at": "zone-boundary point k = (0.5, 0, 0)", "distance_to_the_next_valence_band_eV": 0.0}, "structure": {"cell": {"a": 10.994, "b": 6.404, "c": 10.081, "beta": 93.79}, "sites": [["La", "4e", 0.2396, 0.1698, 0.2095], ["N", "4e", -0.0017, 0.12, 0.6617], ["N", "4e", 0.2943, 0.7178, 0.1904], ["N", "4e", 0.3869, 0.2105, 0.9672], ["O", "4e", 0.0406, 0.2319, 0.5739], ["O", "4e", 0.0641, 0.083, 0.7666], ["O", "4e", 0.1063, 0.5479, 0.8539], ["O", "4e", 0.2247, 0.6949, 0.6034], ["O", "4e", 0.2689, 0.2134, 0.9555], ["O", "4e", 0.3173, 0.5281, 0.1822], ["O", "4e", 0.3412, 0.6763, 0.7845], ["O", "4e", 0.4363, 0.1545, 0.0751], ["O", "4e", 0.4427, 0.2345, 0.3713]], "relaxed_in": "r²SCAN+rVV10", "starting_structure": "a guess, made by putting other elements into another crystal's structure, and relaxing or resizing it with learned potentials"}, "ground_state": {"method": "r²SCAN+rVV10", "program": "dft", "energy_above_hull_meV_per_atom": 0, "magnetic_order": "none"}, "notes_on_the_results": {"notes": ["Holes, whose edge lies at the zone-boundary point k = (0.5, 0, 0): 7.27 mₑ along b, 18.9 along [101] and 58 at 6° from [10−1], with a harmonic mean of 14.4. Within the layers the mass runs from 7.27 mₑ along b to 31.4 along c, with a harmonic mean of 11.8. Their density-of-states mass, with all bands and valleys, is 12.3 mₑ. At the edge's own wavevector, the next band lies 0.07 eV lower. Among the states within 0.1 eV of the edge, that vertical distance falls to zero."], "on_the_method": {"known_error": "We have no test on bands as narrow as its electrons' and holes', whose masses depend strongly on the functional, and whose real carriers often hop as small polarons."}}, "run_times": {"this_property": ["r²SCAN+rVV10 single point with band energies, 6 runs (52 atoms, 18 k-points): from 10 s (bands at 1 k-point) to 2.2 min (bands at 320 k-points) on 16 vCPUs (AMD EPYC), summing to 5.9 min.", "BoltzTraP2, band interpolation and Boltzmann transport (52 atoms, 16 bands, 213 irreducible k-points): 5 s on 4 vCPUs (Intel Xeon).", "Together these used 94 vCPU-minutes."]}}